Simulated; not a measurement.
{"material": "I4/mcm TiSb₂(110) on P4mm BaTiO₃(100)", "family": "metals on semiconductors and insulators", "design": {"substrate": "BaTiO3", "film": "TiSb2", "fit": 1}, "method": "One abrupt interface between two stoichiometric slabs in vacuum, at 0 K, with the film strained to the substrate. Each crystal was relaxed beforehand in r²SCAN+rVV10 in VASP. The learned potential PET-MAD ranked its faces and endings, and with D3 chose the arrangement, and but for a ferromagnet set the film's thinning and inner displacements and each slab's far face, which DFT holds as they are. r²SCAN+rVV10 in our DFT code (PAW, 480 eV, dipole correction) relaxed up to 6 Å on each side of the interface, and the same atoms of each slab alone, for up to three pairs of endings. The values are those of the pair with the highest work of separation less what its two cuts cost in the potential. Band edges are those of the unstrained bulk crystals in HSE06, plus any spin–orbit shift from r²SCAN in VASP, lined up by the atoms' potentials in each slab's middle, and followed to the interface along any field there.", "check_against_measurements": {"summary": "The barriers were compared with published measurements on 249 pairs, whatever face was measured and with a pair's two barriers related by its measured gap, and were 0.45 eV off for electrons and 0.53 for holes (root mean square), with the largest misses on wide gaps. Their differences between two substrates under one metal beat predicting none, though for electrons only narrowly without the gaps of over 5 eV, but those between two metals on one substrate didn't: they were 0.44 eV off against 0.38, though 70% of those measured at 0.2 eV or more had the right sign. The works were compared with those of 62 pairs, mostly from liquid drops on ceramics or glass and then raised by 28% (the median by which the solid metals' calculated surface energies exceed their liquids' measured surface tensions), and were 0.76 J/m² too high on average, most of all on nitrides, SiC and diamond, and their differences were worse than predicting none (1.04 against 0.54 J/m²). The dipole is unchecked. Where two metals' barriers were calculated to differ by 0.65 eV or more, the measured difference was typically a third of that, so a ranking of metals is the calculation's, and may not hold in real contacts. The 25 electron barriers that were calculated at 0.6 eV or less, with 1.5 eV or more for holes, were 0.5 eV too low on average. About a fifth of the library was added after this comparison: most of its magnets, ordered alloys and semimetals, every crystal of over 24 atoms, and those with Pr, Nd or a noble gas. Eleven electron barriers with those metals, seven of them Cr's, were then 0.77 eV off, or 0.43 without Cr on BN, which was 2.2 eV too low. Three more were stopped unfinished.", "properties": {"electron barrier": {"bar": "missed, with an error in a change of substrate of 0.63 eV, against a bar of 0.40 and 1.31 for predicting no change", "least_change_taken_as_resolved": "0.65 eV"}, "hole barrier": {"bar": "missed, with an error in a change of substrate of 0.80 eV, against a bar of 0.40 and 1.71 for predicting no change", "least_change_taken_as_resolved": "0.8 eV"}}, "failed": {"a barrier's change between two metals on one substrate": "an error of 0.44 eV, against a bar of 0.40 and 0.38 for predicting no change", "work of separation": "an error in a change of 1.04 J/m², against a bar of 0.45 and 0.54 for predicting no change"}}, "known_limit": "Against measurements of liquid metals on crystals with a gap, this method's works of separation did worse than predicting no change. They are those of ideal, clean faces, and can be many times the measured ones, above all on diamond, SiC and nitrides. Where a line on other endings gives only their values, their warnings weren't printed. Such an ending may have a field, charge in its bands, next to no gap or rearranged atoms, as about half of those in a test of junctions did.", "warnings": ["Nothing tests whether the two crystals would react, or whether this interface could be grown. Other faces, endings or oxygen contents can give very different values."], "caution": "Some of these results are doubtful; see the notes after them.", "substrate": {"formula": "BaTiO3", "space_group": "P4mm", "lattice_lengths_A": [3.976, 3.976, 4.038], "face": "(100)", "cells_in_the_ending": 1, "outer_planes_before_relaxing": "TiO₂, BaO at 2.0 Å", "hse06_gap_eV": 3.28, "spin_orbit_coupling_included": true, "bare_ionisation_energy_eV": 7.46, "bare_electron_affinity_eV": 4.17}, "film": {"formula": "TiSb2", "space_group": "I4/mcm", "lattice_lengths_A": [6.677, 6.677, 5.785], "face": "(110)", "cells_in_the_ending": 1, "outer_planes_before_relaxing": "Sb, Ti₂ at 0.9 Å, Sb at 1.9 Å", "bare_work_function_eV": 4.6}, "fit": "3 cells of TiSb₂(110) on 5 of BaTiO₃(100), with [001] along [011], in 80.3 Å² and 179 atoms; the film is strained by +0.3% and −2.3% in the plane and +0.8% along its normal", "values": {"electron_barrier_eV": 0.09, "hole_barrier_eV": 3.2, "work_of_separation_J_per_m2": 0.84, "shortest_distance_across_A": 1.93, "interface_dipole_eV": 0.35}, "standard_errors": {"electron_barrier_eV": 0.2, "hole_barrier_eV": 0.2}, "definitions": {"electron_barrier_eV": "The substrate's conduction edge less the Fermi level.", "hole_barrier_eV": "The Fermi level less the substrate's valence edge.", "work_of_separation_J_per_m2": "The energy to part the interface into two relaxed slabs, with the film still strained.", "shortest_distance_across_A": "The shortest distance between an atom of the substrate and one of the film.", "interface_dipole_eV": "How far joining raises the film's levels against the substrate's, from where a common vacuum level puts them.", "standard_errors": "Rough allowances for tied endings, a field in a slab or charge in r²SCAN's bands. They aren't statistical, and leave out the method's own error."}, "search": ["the learned potential PET-MAD, with D3's dispersion, relaxed 32 placings of 4 pairs of endings, and has a work of separation of 1.00 J/m² for this one", "BaTiO₃ ends, before relaxing and in one cell of its face, in TiO₂, BaO at 2.0 Å", "TiSb₂ ends, before relaxing and in one cell of its face, in Sb, Ti₂ at 0.9 Å, Sb at 1.9 Å"], "other_endings": ["in the same DFT with TiSb₂ ending in Sb₂, Sb at 1.4 Å, Ti₂ at 2.4 Å, which ranks 0.36 J/m² behind: electron barrier 1.11 eV, hole barrier 2.18 eV, dipole −0.31 eV and work of separation 0.47 J/m²", "in the same DFT with BaTiO₃ ending in BaO, TiO₂ at 2.0 Å and TiSb₂ ending in Sb₂, Sb at 1.4 Å, Ti₂ at 2.4 Å, which ranks 0.40 J/m² behind: electron barrier 2.64 eV, hole barrier 0.65 eV, dipole +1.78 eV and work of separation 0.44 J/m²"], "bonding": "shortest distance across 1.93 Å (Ti–O, the film's atom first); contacts within 1.17 times their covalent radii and 0.7 Å of both atoms' shortest: Ti–O 5.0 per nm² at 1.93–2.06 Å, Sb–O 1.2 per nm² at 2.12 Å, Sb–Ti 5.0 per nm² at 2.55–3.45 Å, Ti–Ti 2.5 per nm² at 3.38–3.58 Å", "structure": {"cell_A": [[3.976, 4.038, 0.0], [-11.928, 8.076, 0.0], [0.0, 0.0, 46.08]], "symbols": "Ba O Ti O O Ba O Ti O O Ba O Ti O O Ba O Ti O O Ba O Ti O O Ba O Ti O O Ba O Ti O O Ba O Ti O O Ba O Ti O O Ba O Ti O O Ba O Ti O O Ba O Ti O O Ba O Ti O O Ba O Ti O O Ba O Ti O O Ba O Ti O O Ba O Ti O O Ba O Ti O O Ba O Ti O O Ba O Ti O O Ba O Ti O O Ba O Ti O O Ba O Ti O O Ba O Ti O O Ba O Ti O O Sb Sb Sb Ti Ti Sb Sb Sb Sb Ti Ti Sb Sb Sb Sb Ti Ti Sb Sb Sb Sb Ti Ti Sb Sb Sb Sb Ti Ti Sb Sb Sb Sb Ti Ti Sb Sb Sb Sb Ti Ti Sb Sb Sb Sb Ti Ti Sb Sb Sb Sb Ti Ti Sb", "substrate_atoms": 125, "positions_from_the_learned_potential_A": [[-7.94, 8.1, 6.85], [-5.97, 10.04, 6.81], [-5.95, 10.15, 8.7], [-9.94, 8.01, 8.71], [-7.96, 10.06, 8.72], [-7.95, 8.09, 10.76], [-5.97, 10.05, 10.75], [-5.96, 10.16, 12.72], [-9.94, 7.99, 12.72], [-7.95, 10.05, 12.72], [-7.95, 8.09, 14.7], [-5.96, 10.05, 14.7], [-5.96, 10.16, 16.69], [-9.94, 7.99, 16.69], [-7.95, 10.05, 16.69], [-7.95, 8.09, 18.68], [-5.96, 10.05, 18.68], [-6.0, 10.16, 20.61], [-9.95, 8.0, 20.67], [-7.96, 10.04, 20.67], [-7.97, 8.04, 22.67], [-6.1, 10.17, 22.7], [-5.82, 9.85, 24.55], [-9.84, 8.0, 25.13], [-7.79, 9.84, 25.2], [-3.97, 4.06, 6.85], [-2.0, 6.01, 6.81], [-1.97, 6.11, 8.7], [-1.99, 8.01, 8.71], [-3.98, 6.02, 8.72], [-3.97, 4.05, 10.76], [-1.99, 6.01, 10.75], [-1.99, 6.13, 12.72], [-1.99, 7.99, 12.72], [-3.98, 6.01, 12.72], [-3.98, 4.05, 14.7], [-1.99, 6.01, 14.7], [-1.99, 6.13, 16.69], [-1.99, 7.99, 16.69], [-3.98, 6.01, 16.69], [-3.98, 4.05, 18.68], [-1.99, 6.01, 18.68], [-2.02, 6.13, 20.62], [-1.98, 7.99, 20.61], [-3.95, 6.02, 20.62], [-4.0, 4.05, 22.61], [-2.05, 6.1, 22.65], [-2.11, 6.18, 24.6], [-2.05, 8.09, 24.95], [-4.02, 6.07, 24.95], [-3.97, 8.1, 6.85], [-5.97, 6.01, 6.81], [-5.95, 6.11, 8.7], [-5.97, 8.01, 8.71], [-7.96, 6.02, 8.72], [-3.97, 8.09, 10.76], [-5.97, 6.01, 10.75], [-5.96, 6.13, 12.72], [-5.96, 7.99, 12.72], [-7.95, 6.01, 12.72], [-3.98, 8.09, 14.7], [-5.96, 6.01, 14.7], [-5.96, 6.13, 16.69], [-5.96, 7.99, 16.69], [-7.95, 6.01, 16.69], [-3.98, 8.09, 18.68], [-5.96, 6.01, 18.68], [-5.98, 6.11, 20.63], [-5.97, 8.0, 20.69], [-7.97, 6.02, 20.7], [-3.97, 8.06, 22.56], [-5.88, 5.93, 22.58], [-5.98, 6.03, 24.57], [-5.9, 8.03, 24.38], [-7.96, 5.98, 24.4], [0.01, 0.02, 6.85], [-9.95, 10.04, 6.81], [2.0, 2.07, 8.7], [1.99, 3.97, 8.71], [-0.01, 1.98, 8.72], [0.0, 0.01, 10.76], [-9.94, 10.05, 10.75], [1.99, 2.09, 12.72], [1.99, 3.95, 12.72], [-0.0, 1.97, 12.72], [-0.0, 0.01, 14.7], [-9.94, 10.05, 14.7], [1.99, 2.09, 16.69], [1.99, 3.95, 16.69], [-0.0, 1.97, 16.69], [-0.0, 0.01, 18.68], [-9.94, 10.05, 18.68], [1.97, 2.06, 20.57], [2.01, 3.92, 20.71], [0.06, 1.95, 20.72], [3.96, 4.03, 22.71], [-9.84, 9.98, 22.89], [1.92, 1.96, 24.71], [2.29, 3.86, 24.88], [0.1, 2.03, 24.77], [0.01, 4.06, 6.85], [-2.0, 1.97, 6.81], [-1.97, 2.07, 8.7], [-1.99, 3.97, 8.71], [-0.01, 6.02, 8.72], [0.0, 4.05, 10.76], [-1.99, 1.97, 10.75], [-1.99, 2.09, 12.72], [-1.99, 3.95, 12.72], [-0.0, 6.01, 12.72], [0.0, 4.05, 14.7], [-1.99, 1.97, 14.7], [-1.99, 2.09, 16.69], [-1.99, 3.95, 16.69], [-0.0, 6.01, 16.69], [0.0, 4.05, 18.68], [-1.99, 1.97, 18.68], [-2.01, 2.08, 20.65], [-1.96, 3.94, 20.71], [0.04, 6.01, 20.71], [0.01, 4.05, 22.7], [-1.92, 1.92, 22.68], [-2.15, 2.25, 24.57], [-2.04, 4.02, 24.48], [0.04, 6.07, 24.52], [-5.84, 5.83, 39.27], [-7.98, 7.99, 39.27], [-3.58, 3.55, 37.96], [-4.26, 6.24, 36.86], [-2.27, 8.25, 36.88], [-6.91, 6.91, 36.03], [-2.57, 2.52, 34.53], [-4.62, 4.56, 34.53], [-6.91, 6.91, 33.09], [-2.27, 8.25, 32.14], [-4.26, 6.23, 32.16], [-3.63, 3.56, 31.23], [-5.89, 5.87, 29.73], [-7.94, 7.96, 29.76], [-3.6, 3.57, 27.99], [-4.2, 6.21, 27.05], [-6.19, 4.2, 27.04], [-6.94, 6.96, 26.86], [-0.54, 4.49, 39.27], [-2.68, 6.64, 39.27], [1.72, 2.21, 37.96], [1.04, 4.89, 36.86], [-0.94, 2.87, 36.88], [-1.61, 5.56, 36.03], [-9.19, 9.25, 34.53], [0.68, 3.22, 34.53], [-1.6, 5.56, 33.09], [-0.94, 2.87, 32.14], [1.05, 4.89, 32.16], [1.74, 2.19, 31.26], [-0.67, 4.53, 29.92], [-2.7, 6.62, 29.75], [1.71, 2.2, 28.19], [1.04, 4.91, 27.77], [-0.94, 2.82, 27.64], [-1.46, 5.43, 26.99], [-7.16, 11.22, 39.27], [-1.36, 1.26, 39.27], [-4.9, 8.94, 37.96], [-9.56, 7.58, 36.86], [-7.57, 9.6, 36.88], [3.7, 4.22, 36.03], [-3.89, 7.9, 34.53], [-5.94, 9.95, 34.53], [3.7, 4.21, 33.09], [-7.57, 9.6, 32.14], [-9.56, 7.58, 32.16], [-4.92, 8.92, 31.19], [-7.14, 11.25, 29.73], [-1.21, 1.19, 29.89], [-4.94, 8.98, 27.73], [-9.7, 7.74, 27.02], [-7.63, 9.72, 27.09], [3.4, 4.3, 26.65]], "relaxed_positions_A": [[-7.94, 8.1, 6.85], [-5.97, 10.04, 6.81], [-5.95, 10.15, 8.7], [-9.94, 8.01, 8.71], [-7.96, 10.06, 8.72], [-7.95, 8.09, 10.76], [-5.97, 10.05, 10.75], [-5.96, 10.16, 12.72], [-9.94, 7.99, 12.72], [-7.95, 10.05, 12.72], [-7.95, 8.09, 14.7], [-5.96, 10.05, 14.7], [-5.96, 10.16, 16.69], [-9.94, 7.99, 16.69], [-7.95, 10.05, 16.69], [-7.95, 8.09, 18.68], [-5.96, 10.05, 18.68], [-5.99, 10.16, 20.64], [-9.95, 8.02, 20.67], [-7.97, 10.04, 20.68], [-7.99, 8.06, 22.68], [-6.08, 10.16, 22.69], [-5.84, 9.86, 24.54], [-9.86, 8.0, 25.06], [-7.76, 9.83, 25.14], [-3.97, 4.06, 6.85], [-2.0, 6.01, 6.81], [-1.97, 6.11, 8.7], [-1.99, 8.01, 8.71], [-3.98, 6.02, 8.72], [-3.97, 4.05, 10.76], [-1.99, 6.01, 10.75], [-1.99, 6.13, 12.72], [-1.99, 7.99, 12.72], [-3.98, 6.01, 12.72], [-3.98, 4.05, 14.7], [-1.99, 6.01, 14.7], [-1.99, 6.13, 16.69], [-1.99, 7.99, 16.69], [-3.98, 6.01, 16.69], [-3.98, 4.05, 18.68], [-1.99, 6.01, 18.68], [-1.99, 6.12, 20.62], [-1.98, 8.0, 20.62], [-3.97, 6.01, 20.63], [-3.98, 4.04, 22.58], [-2.08, 6.13, 22.67], [-2.08, 6.2, 24.59], [-2.03, 8.09, 25.08], [-4.04, 6.06, 25.09], [-3.97, 8.1, 6.85], [-5.97, 6.01, 6.81], [-5.95, 6.11, 8.7], [-5.97, 8.01, 8.71], [-7.96, 6.02, 8.72], [-3.97, 8.09, 10.76], [-5.97, 6.01, 10.75], [-5.96, 6.13, 12.72], [-5.96, 7.99, 12.72], [-7.95, 6.01, 12.72], [-3.98, 8.09, 14.7], [-5.96, 6.01, 14.7], [-5.96, 6.13, 16.69], [-5.96, 7.99, 16.69], [-7.95, 6.01, 16.69], [-3.98, 8.09, 18.68], [-5.96, 6.01, 18.68], [-5.96, 6.11, 20.61], [-5.98, 8.0, 20.7], [-7.97, 6.02, 20.71], [-3.98, 8.07, 22.55], [-5.88, 5.93, 22.64], [-5.99, 6.04, 24.54], [-5.87, 8.01, 24.38], [-7.94, 5.95, 24.42], [0.01, 0.02, 6.85], [-9.95, 10.04, 6.81], [2.0, 2.07, 8.7], [1.99, 3.97, 8.71], [-0.01, 1.98, 8.72], [0.0, 0.01, 10.76], [-9.94, 10.05, 10.75], [1.99, 2.09, 12.72], [1.99, 3.95, 12.72], [0.0, 1.97, 12.72], [0.0, 0.01, 14.7], [-9.94, 10.05, 14.7], [1.99, 2.09, 16.69], [1.99, 3.95, 16.69], [0.0, 1.97, 16.69], [0.0, 0.01, 18.68], [-9.94, 10.05, 18.68], [1.99, 2.05, 20.59], [2.0, 3.92, 20.71], [0.03, 1.95, 20.71], [3.95, 4.02, 22.74], [-9.86, 9.99, 22.89], [1.9, 1.93, 24.75], [2.26, 3.87, 24.91], [0.06, 2.02, 24.78], [0.01, 4.06, 6.85], [-2.0, 1.97, 6.81], [-1.97, 2.07, 8.7], [-1.99, 3.97, 8.71], [-0.01, 6.02, 8.72], [0.0, 4.05, 10.76], [-1.99, 1.97, 10.75], [-1.99, 2.09, 12.72], [-1.99, 3.95, 12.72], [0.0, 6.01, 12.72], [0.0, 4.05, 14.7], [-1.99, 1.97, 14.7], [-1.99, 2.09, 16.69], [-1.99, 3.95, 16.69], [0.0, 6.01, 16.69], [0.0, 4.05, 18.68], [-1.99, 1.97, 18.68], [-1.97, 2.07, 20.68], [-1.97, 3.95, 20.72], [0.01, 6.01, 20.71], [0.03, 4.03, 22.71], [-1.92, 1.9, 22.67], [-2.16, 2.26, 24.58], [-2.06, 4.02, 24.43], [0.01, 6.1, 24.48], [-5.83, 5.86, 39.32], [-7.98, 8.01, 39.32], [-3.57, 3.58, 38.01], [-4.25, 6.26, 36.91], [-2.26, 8.27, 36.93], [-6.9, 6.93, 36.08], [-2.56, 2.54, 34.58], [-4.61, 4.59, 34.58], [-6.9, 6.93, 33.14], [-2.26, 8.27, 32.19], [-4.25, 6.25, 32.21], [-3.63, 3.58, 31.27], [-5.88, 5.9, 29.81], [-7.92, 7.98, 29.85], [-3.6, 3.56, 28.26], [-4.14, 6.16, 27.08], [-6.15, 4.12, 27.13], [-6.94, 6.95, 26.86], [-0.53, 4.51, 39.32], [-2.68, 6.66, 39.32], [1.73, 2.23, 38.01], [1.05, 4.91, 36.91], [-0.93, 2.89, 36.93], [-1.6, 5.58, 36.08], [-9.19, 9.27, 34.58], [0.69, 3.24, 34.58], [-1.6, 5.58, 33.14], [-0.94, 2.89, 32.19], [1.05, 4.91, 32.21], [1.74, 2.2, 31.29], [-0.64, 4.56, 29.95], [-2.66, 6.63, 29.77], [1.74, 2.19, 28.15], [1.06, 4.92, 27.79], [-0.93, 2.79, 27.68], [-1.42, 5.33, 26.89], [-7.16, 11.24, 39.32], [-1.35, 1.28, 39.32], [-4.9, 8.96, 38.01], [-9.55, 7.6, 36.91], [-7.56, 9.62, 36.93], [3.7, 4.24, 36.08], [-3.88, 7.92, 34.58], [-5.94, 9.97, 34.58], [3.7, 4.24, 33.14], [-7.56, 9.62, 32.19], [-9.55, 7.6, 32.21], [-4.92, 8.95, 31.25], [-7.14, 11.27, 29.77], [-1.21, 1.18, 29.94], [-4.93, 8.97, 27.75], [-9.69, 7.73, 27.01], [-7.63, 9.69, 27.06], [3.4, 4.27, 26.64]], "largest_force_eV_per_A": 0.046}, "notes_on_the_results": {"warnings": ["The Fermi level has reached r²SCAN's own conduction band, whose carriers hold it back, so the barriers are less sure. The edges are read just behind the relaxed atoms."]}, "run_times": ["structure search with the learned potential PET-MAD and D3 (179 atoms): 399 s on 16 vCPUs (AMD EPYC).", "r²SCAN+rVV10 potentials and edges of a bulk crystal in our DFT code (5 atoms): 7 s on 16 vCPUs (Intel Xeon).", "HSE06 band edges of a bulk crystal in our DFT code (5 atoms): 14 s on 16 vCPUs (Intel Xeon).", "r²SCAN+rVV10 relaxation of a slab in our DFT code, 7 runs (54 to 179 atoms): 65 to 2,039 s each on 16 vCPUs (AMD EPYC, Intel Xeon).", "r²SCAN+rVV10 single point of a slab in our DFT code, 7 runs (54 to 179 atoms): 45 to 620 s each on 16 vCPUs (AMD EPYC, Intel Xeon)."]}